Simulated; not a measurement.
{"series": "On bare bixbyite In₂O₃(111), one In atom takes 3 Cl and then one N₂H₄ after another", "what_changes": "their number", "about": "These values are gathered from the members' own records, and the series may have further members that aren't given here. A pair of members is compared in the methods that have both. The methods disagree on it if two put it in opposite orders, each by more than any stated margin, and it's otherwise too close to tell if one is within that margin. Signs are counted likewise. A percentage is null where the mean size is within the margin. Agreement between methods doesn't show that they're right.", "quantities": [{"quantity": "the energy to take up the last ligand, in eV", "methods_and_checks": ["A model of a step in thermal atomic layer etching. Materials and reagents are varied systematically, so this pair needn't be a known or workable etch. Each value is the energy of its equation's right side less the left, so a large positive one is a very unfavourable step. What isn't in square brackets is a gas. Each gas is the one written molecule, though some would condense or form dimers, as those of Al and Ga do strongly. Plane-wave PAW DFT, with no zero-point terms. Learned potentials proposed the structures, r²SCAN+rVV10 converged them, and any other method is a single point on those. RPBE has no dispersion term, so can put a state that dispersion binds, as it does a large adsorbed molecule, far too high. This sort of step hasn't been checked against measurements on surfaces. With two or more ligands on the atom, one search alone can miss a far lower form. "], "members": [{"member": "1", "note": "[In with 3 Cl, 3 H] + N₂H₄ → [In with 3 Cl and 1 N₂H₄, 3 H]. With 3 Cl, 3 of the surface's own O have changed site. That state's energy includes this, on which the methods can differ much. With 3 Cl, a ligand is mainly bonded to a neighbouring In atom. With 3 Cl and 1 N₂H₄, 1 Cl lies under the surface, and no way there was calculated. So that state's energy isn't that of binding on top. With 3 Cl and 1 N₂H₄, 2 of the surface's own O have changed site. That state's energy includes this, on which the methods can differ much. With 3 Cl and 1 N₂H₄, a ligand is mainly bonded to a neighbouring In atom. By a learned potential, the surface with 3 Cl on its In atom and 3 H on its O atoms is metastable by about 1.0 eV.", "r²SCAN+rVV10": -1.16, "HSE06-D3(BJ)": -1.14, "rev-vdW-DF2": -1.13, "ωB97M-V": -1.24}, {"member": "2", "note": "[In with 3 Cl and 1 N₂H₄, 3 H] + N₂H₄ → [In with 3 Cl and 2 N₂H₄, 3 H]. With 3 Cl and 1 N₂H₄, 1 Cl lies under the surface, and no way there was calculated. So that state's energy isn't that of binding on top. With 3 Cl and 1 N₂H₄, 2 of the surface's own O have changed site. That state's energy includes this, on which the methods can differ much. With 3 Cl and 1 N₂H₄, a ligand is mainly bonded to a neighbouring In atom. With 3 Cl and 2 N₂H₄, the In atom has moved 5.1 Å from its site, and is already partly removed. By a learned potential, the surface with 3 Cl and 1 N₂H₄ on its In atom and 3 H on its O atoms is metastable by about 0.4 eV. Its own record lists a doubt.", "r²SCAN+rVV10": -1.09, "HSE06-D3(BJ)": -1.13, "rev-vdW-DF2": -1.12, "ωB97M-V": -0.83}]}, {"quantity": "the energy for the atom to leave with its ligands, in eV", "methods_and_checks": ["A model of a step in thermal atomic layer etching. Materials and reagents are varied systematically, so this pair needn't be a known or workable etch. Each value is the energy of its equation's right side less the left, so a large positive one is a very unfavourable step. What isn't in square brackets is a gas. Each gas is the one written molecule, though some would condense or form dimers, as those of Al and Ga do strongly. Plane-wave PAW DFT, with no zero-point terms. Learned potentials proposed the structures, r²SCAN+rVV10 converged them, and any other method is a single point on those. RPBE has no dispersion term, so can put a state that dispersion binds, as it does a large adsorbed molecule, far too high. This sort of step hasn't been checked against measurements on surfaces. With two or more ligands on the atom, one search alone can miss a far lower form. "], "members": [{"member": "1", "note": "[In with 3 Cl and 1 N₂H₄, 3 H] → [vacancy, 3 H] + InCl₃(N₂H₄). With 3 Cl and 1 N₂H₄, 1 Cl lies under the surface, and no way there was calculated. So that state's energy isn't that of binding on top. With 3 Cl and 1 N₂H₄, 2 of the surface's own O have changed site. That state's energy includes this, on which the methods can differ much. With 3 Cl and 1 N₂H₄, a ligand is mainly bonded to a neighbouring In atom. By a learned potential, the surface with 3 Cl and 1 N₂H₄ on its In atom and 3 H on its O atoms is metastable by about 0.4 eV.", "r²SCAN+rVV10": 3.69, "HSE06-D3(BJ)": 3.58, "rev-vdW-DF2": 2.94, "ωB97M-V": 3.85}, {"member": "2", "note": "[In with 3 Cl and 2 N₂H₄, 3 H] → [vacancy, 3 H] + InCl₃(N₂H₄)₂. With 3 Cl and 2 N₂H₄, the In atom has moved 5.1 Å from its site, and is already partly removed. Its own record lists a doubt.", "r²SCAN+rVV10": 3.65, "HSE06-D3(BJ)": 3.71, "rev-vdW-DF2": 3.09, "RPBE": 1.15, "ωB97M-V": 3.64}]}, {"quantity": "the energy of the whole removal from this site, in eV", "methods_and_checks": ["A model of a step in thermal atomic layer etching. Materials and reagents are varied systematically, so this pair needn't be a known or workable etch. Each value is the energy of its equation's right side less the left, so a large positive one is a very unfavourable step. What isn't in square brackets is a gas. Each gas is the one written molecule, though some would condense or form dimers, as those of Al and Ga do strongly. Plane-wave PAW DFT, with no zero-point terms. Learned potentials proposed the structures, r²SCAN+rVV10 converged them, and any other method is a single point on those. RPBE has no dispersion term, so can put a state that dispersion binds, as it does a large adsorbed molecule, far too high. This sort of step hasn't been checked against measurements on surfaces. With two or more ligands on the atom, one search alone can miss a far lower form. "], "members": [{"member": "1", "note": "[surface] + 3 HCl + N₂H₄ → [vacancy, 3 H] + InCl₃(N₂H₄).", "r²SCAN+rVV10": -2.71, "HSE06-D3(BJ)": -2.75, "rev-vdW-DF2": -2.5, "RPBE": -2.46, "ωB97M-V": -2.67}, {"member": "2", "note": "[surface] + 3 HCl + 2 N₂H₄ → [vacancy, 3 H] + InCl₃(N₂H₄)₂. Its own record lists a doubt.", "r²SCAN+rVV10": -3.85, "HSE06-D3(BJ)": -3.76, "rev-vdW-DF2": -3.48, "RPBE": -3.1, "ωB97M-V": -3.71}], "agreement": {"margin": 0.03, "all methods but RPBE": {"on_each_member's_sign": {"agree": 2, "disagree": 0}, "on_each_pair's_order": {"agree": 1, "disagree": 0}}, "all methods": {"on_each_member's_sign": {"agree": 2, "disagree": 0}, "on_each_pair's_order": {"agree": 1, "disagree": 0}}, "HSE06-D3(BJ) against r²SCAN+rVV10": {"on_each_member's_sign": {"agree": 2, "disagree": 0}, "on_each_pair's_order": {"agree": 1, "disagree": 0}, "mean_difference": 0.025, "mean_absolute_difference_as_percent_of_the_mean_size": 2.0, "mean_absolute_difference_in_changes_between_members_as_percent_of_their_mean_size": 11.4}, "rev-vdW-DF2 against r²SCAN+rVV10": {"on_each_member's_sign": {"agree": 2, "disagree": 0}, "on_each_pair's_order": {"agree": 1, "disagree": 0}, "mean_difference": 0.29, "mean_absolute_difference_as_percent_of_the_mean_size": 8.8, "mean_absolute_difference_in_changes_between_members_as_percent_of_their_mean_size": 14.0}, "ωB97M-V against r²SCAN+rVV10": {"on_each_member's_sign": {"agree": 2, "disagree": 0}, "on_each_pair's_order": {"agree": 1, "disagree": 0}, "mean_difference": 0.09, "mean_absolute_difference_as_percent_of_the_mean_size": 2.7, "mean_absolute_difference_in_changes_between_members_as_percent_of_their_mean_size": 8.8}, "RPBE against r²SCAN+rVV10": {"on_each_member's_sign": {"agree": 2, "disagree": 0}, "on_each_pair's_order": {"agree": 1, "disagree": 0}, "mean_difference": 0.5, "mean_absolute_difference_as_percent_of_the_mean_size": 15.2, "mean_absolute_difference_in_changes_between_members_as_percent_of_their_mean_size": 43.9}}}, {"quantity": "the energy of the whole removal from the bulk crystal, in eV", "methods_and_checks": ["A model of a step in thermal atomic layer etching. Materials and reagents are varied systematically, so this pair needn't be a known or workable etch. Each value is the energy of its equation's right side less the left, so a large positive one is a very unfavourable step. What isn't in square brackets is a gas. Each gas is the one written molecule, though some would condense or form dimers, as those of Al and Ga do strongly. Plane-wave PAW DFT, with no zero-point terms. Learned potentials proposed the structures, r²SCAN+rVV10 converged them, and any other method is a single point on those. RPBE has no dispersion term, so can put a state that dispersion binds, as it does a large adsorbed molecule, far too high. This sort of step hasn't been checked against measurements on surfaces. With two or more ligands on the atom, one search alone can miss a far lower form. "], "members": [{"member": "1", "note": "[In's share of the crystal] + 3 HCl + N₂H₄ → InCl₃(N₂H₄) + 1.5 H₂O.", "r²SCAN+rVV10": -1.48, "HSE06-D3(BJ)": -1.61, "rev-vdW-DF2": -1.58, "RPBE": -2.15, "ωB97M-V": -1.49}, {"member": "2", "note": "[In's share of the crystal] + 3 HCl + 2 N₂H₄ → InCl₃(N₂H₄)₂ + 1.5 H₂O. Its own record lists a doubt.", "r²SCAN+rVV10": -2.62, "HSE06-D3(BJ)": -2.61, "rev-vdW-DF2": -2.56, "RPBE": -2.78, "ωB97M-V": -2.53}], "agreement": {"margin": 0.03, "all methods but RPBE": {"on_each_member's_sign": {"agree": 2, "disagree": 0}, "on_each_pair's_order": {"agree": 1, "disagree": 0}}, "all methods": {"on_each_member's_sign": {"agree": 2, "disagree": 0}, "on_each_pair's_order": {"agree": 1, "disagree": 0}}, "HSE06-D3(BJ) against r²SCAN+rVV10": {"on_each_member's_sign": {"agree": 2, "disagree": 0}, "on_each_pair's_order": {"agree": 1, "disagree": 0}, "mean_difference": -0.06, "mean_absolute_difference_as_percent_of_the_mean_size": 3.4, "mean_absolute_difference_in_changes_between_members_as_percent_of_their_mean_size": 12.3}, "rev-vdW-DF2 against r²SCAN+rVV10": {"on_each_member's_sign": {"agree": 2, "disagree": 0}, "on_each_pair's_order": {"agree": 1, "disagree": 0}, "mean_difference": -0.02, "mean_absolute_difference_as_percent_of_the_mean_size": 3.9, "mean_absolute_difference_in_changes_between_members_as_percent_of_their_mean_size": 14.0}, "ωB97M-V against r²SCAN+rVV10": {"on_each_member's_sign": {"agree": 2, "disagree": 0}, "on_each_pair's_order": {"agree": 1, "disagree": 0}, "mean_difference": 0.04, "mean_absolute_difference_as_percent_of_the_mean_size": 2.4, "mean_absolute_difference_in_changes_between_members_as_percent_of_their_mean_size": 8.8}, "RPBE against r²SCAN+rVV10": {"on_each_member's_sign": {"agree": 2, "disagree": 0}, "on_each_pair's_order": {"agree": 1, "disagree": 0}, "mean_difference": -0.415, "mean_absolute_difference_as_percent_of_the_mean_size": 20.2, "mean_absolute_difference_in_changes_between_members_as_percent_of_their_mean_size": 44.7}}}]}